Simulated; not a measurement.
{"property": "wetting of a surface by a metal: the energies of its first pseudomorphic layers", "metal": "Re", "substrate": "Al(111)", "series": ["Whole layers on Al(111), by the metal", "Whole layers of Re, by the substrate"], "slab": "The slab was cut from the bulk crystal, and its lowest 2 atoms are held. Its cell has 8 atoms.", "method": "Plane-wave PAW DFT, with a dipole correction, a 17×17 k-mesh and 0.15 eV of Gaussian smearing, from which the energies are extrapolated to none. r²SCAN+rVV10 (cutoff 450 eV) chose the structures. PBEsol (420 eV), rev-vdW-DF2 (420 eV) and RPBE (420 eV) relaxed those again wherever they give a value, with no wider search. Each of these has its own lattice constant. In the DFT code each final energy had a search for lower electronic states with collinear spins, which doesn't try every magnetic order. There is no spin–orbit, zero-point or thermal term, and no vibrations were calculated. The free atom is in each method's lowest state, which needn't be the real atom's.", "search": "Each layer has one atom in the face's smallest cell. It was relaxed from each deep hollow of the best stack so far. Each method then relaxed the best again from a shifted start with no symmetry, while the other places may be saddles. The buried layer began as the first, with its atom and the substrate's top one swapped. The face's smallest cell allows nothing with a longer period, such as a slightly denser or looser layer, a dislocation, a ripple, or an alloy or antiferromagnetic order within a layer, any of which could lie lower. The clean face is unreconstructed too, which favours wetting where the real one reconstructs.", "definitions": "A layer's energy is the best stack's with it less the best without it, for each atom, over the unstrained bulk metal. If the first is negative, a whole layer is lower than large islands on this bare surface, so the metal wets it in equilibrium. If it's positive, this pseudomorphic layer alone doesn't wet.", "known_errors": "This method missed our own mark against measurements. In r²SCAN+rVV10 the first layer's sign gave the observed growth in 29 of 35 pairs, and wrongly said 'wets' in 1 and 'does not wet' in 5, while guessing that metals alone are wetted gets 29. Most of the latter misses are cobalt's. Real growth needn't be in equilibrium, and no nitride or carbide was among those pairs. On twelve of their own faces, metals' layers, which should be zero, were within 0.04 eV of it (about 1% of their cohesive energies). The smallest cell can hold a layer that isn't stable. Growing a stack layer by layer can miss a lower one. ", "layers'_energies_over_the_bulk_metal_eV": {"layer 1": {"r²SCAN+rVV10": 1.06, "PBEsol": 1.09, "rev-vdW-DF2": 1.09, "RPBE": 0.95}, "layer 2": {"r²SCAN+rVV10": -0.46, "PBEsol": -0.46, "rev-vdW-DF2": -0.44, "RPBE": -0.44}, "layer 3": {"r²SCAN+rVV10": 0.3, "PBEsol": 0.3, "rev-vdW-DF2": 0.3, "RPBE": 0.29}}, "agreement_on_the_sign": {"layer 1": "all 4 methods agree", "layer 2": "all 4 methods agree", "layer 3": "all 4 methods agree"}, "first_layer's_change_of_the_surface_energy_J_per_m2": {"r²SCAN+rVV10": 2.46, "PBEsol": 2.5, "rev-vdW-DF2": 2.46, "RPBE": 2.13}, "first_layer's_binding_against_free_atoms_eV": {"r²SCAN+rVV10": 6.9, "PBEsol": 7.7, "rev-vdW-DF2": 7.0, "RPBE": 6.09}, "first_layer_buried_under_the_substrate's_top_layer_over_lying_on_it_eV": {"r²SCAN+rVV10": -1.09, "PBEsol": -1.1, "rev-vdW-DF2": -1.08, "RPBE": -0.97}, "free_atom's_unpaired_electrons": {"r²SCAN+rVV10": 5.0, "PBEsol": 5.0, "rev-vdW-DF2": 5.0, "RPBE": 5.0}, "bulk_metal_cohesive_energy_eV": {"r²SCAN+rVV10": 7.96, "PBEsol": 8.79, "rev-vdW-DF2": 8.08, "RPBE": 7.04}, "in_r²SCAN+rVV10": {"surface_cell_ang": [[2.821, 0.0], [1.41, 2.443]], "bulk_metal": "hcp, with a = 2.752 Å and c = 4.453 Å", "principal_strains_of_the_layers_percent": {"against its own hcp (0001)": [2.5, 2.5]}, "clean_slab": {"work_function_eV": 4.18}, "with 1 layer": {"neighbours_beneath_from_the_first_layer_up": ["3 Al at 2.63 Å, and straight above Al at a depth of 6.67 Å"], "top_layer's_other_places_over_this_one_eV": {"3 Al at 2.63 Å, and straight above Al at a depth of 4.39 Å": 0.11}, "Hirshfeld_moments_from_the_first_layer_up_muB": [0.0], "top_layer's_d_band_centre_within_-10_to_8_eV_of_the_Fermi_level_eV": -0.68, "work_function_eV": 5.54, "atoms_ang": ["Al 1.410 0.814 2.000", "Al 2.821 1.629 4.303", "Al 0.000 0.000 6.609", "Al 1.410 0.815 8.922", "Al 2.821 1.629 11.229", "Al 0.000 0.001 13.547", "Al 1.410 0.815 15.845", "Al 2.821 1.630 18.145", "Re 4.232 2.444 20.214"]}, "with 2 layers": {"neighbours_beneath_from_the_first_layer_up": ["3 Al at 2.70 Å, and straight above Al at a depth of 6.75 Å", "3 Re at 2.60 Å, and straight above Al at a depth of 4.18 Å"], "top_layer's_other_places_over_this_one_eV": {"3 Re at 2.60 Å, and straight above Al at a depth of 6.48 Å": 0.01}, "Hirshfeld_moments_from_the_first_layer_up_muB": [0.0, 0.0], "top_layer's_d_band_centre_within_-10_to_8_eV_of_the_Fermi_level_eV": -0.48, "work_function_eV": 5.09, "atoms_ang": ["Al 1.410 0.814 2.000", "Al 2.821 1.629 4.303", "Al 0.000 -0.002 6.601", "Al 1.410 0.810 8.914", "Al 2.821 1.623 11.213", "Al 0.000 -0.008 13.532", "Al 1.410 0.805 15.818", "Al 2.821 1.617 18.131", "Re 4.232 2.431 20.285", "Re 7.052 4.059 22.309"]}, "with 3 layers": {"neighbours_beneath_from_the_first_layer_up": ["3 Al at 2.68 Å, and straight above Al at a depth of 6.74 Å", "3 Re at 2.70 Å, and straight above Al at a depth of 4.28 Å", "3 Re at 2.65 Å, and straight above Re at a depth of 4.24 Å"], "top_layer's_other_places_over_this_one_eV": {"3 Re at 2.66 Å, and straight above Al at a depth of 8.71 Å": 0.08}, "Hirshfeld_moments_from_the_first_layer_up_muB": [0.0, 0.0, 0.0], "top_layer's_d_band_centre_within_-10_to_8_eV_of_the_Fermi_level_eV": -0.51, "work_function_eV": 4.88, "atoms_ang": ["Al 1.410 0.814 2.000", "Al 2.821 1.629 4.303", "Al 0.000 0.002 6.604", "Al 1.410 0.817 8.919", "Al 2.821 1.633 11.219", "Al 0.000 0.006 13.535", "Al 1.410 0.822 15.826", "Al 2.821 1.638 18.145", "Re 4.232 2.453 20.275", "Re 7.052 4.082 22.425", "Re 8.463 4.896 24.512"]}, "with the buried layer": {"top_atoms_ang": ["Al 0.000 0.003 13.514", "Al 1.410 0.818 15.822", "Re 2.821 1.632 17.906", "Al 5.642 3.261 20.034"]}}, "run_times": ["r²SCAN+rVV10 relaxation of a bulk metal in the DFT code, 2 runs (1 to 2 atoms): 7 to 15 s each on 8 vCPUs (AMD EPYC).", "r²SCAN+rVV10 relaxation of a clean slab (8 atoms): 24 s on 16 vCPUs (AMD EPYC).", "r²SCAN+rVV10 relaxation of whole layers, with the search for lower states, in the DFT code, 8 runs (9 to 11 atoms): 88 to 152 s each on 8 vCPUs (AMD EPYC).", "r²SCAN+rVV10 relaxation of whole layers from a shifted start, with no symmetry, in the DFT code, 4 runs (9 to 11 atoms): 37 to 74 s each on 8 vCPUs (AMD EPYC, Intel Xeon).", "PBEsol relaxation of a bulk metal in the DFT code, 2 runs (1 to 2 atoms): 5 to 9 s each on 8 vCPUs (AMD EPYC).", "PBEsol relaxation of a clean slab (8 atoms): 3 s on 16 vCPUs (AMD EPYC).", "PBEsol relaxation of whole layers, with the search for lower states, in the DFT code, 4 runs (9 to 11 atoms): 49 to 99 s each on 8 vCPUs (AMD EPYC).", "PBEsol relaxation of whole layers from a shifted start, with no symmetry, in the DFT code, 4 runs (9 to 11 atoms): 26 to 40 s each on 8 vCPUs (AMD EPYC).", "rev-vdW-DF2 relaxation of a bulk metal in the DFT code, 2 runs (1 to 2 atoms): 6 to 11 s each on 8 vCPUs (AMD EPYC).", "rev-vdW-DF2 relaxation of a clean slab (8 atoms): 5 s on 16 vCPUs (AMD EPYC).", "rev-vdW-DF2 relaxation of whole layers, with the search for lower states, in the DFT code, 4 runs (9 to 11 atoms): 47 to 80 s each on 8 vCPUs (AMD EPYC).", "rev-vdW-DF2 relaxation of whole layers from a shifted start, with no symmetry, in the DFT code, 4 runs (9 to 11 atoms): 27 to 100 s each on 8 vCPUs (AMD EPYC).", "RPBE relaxation of a bulk metal in the DFT code, 2 runs (1 to 2 atoms): 6 to 8 s each on 8 vCPUs (AMD EPYC).", "RPBE relaxation of a clean slab (8 atoms): 4 s on 16 vCPUs (AMD EPYC).", "RPBE relaxation of whole layers, with the search for lower states, in the DFT code, 4 runs (9 to 11 atoms): 41 to 104 s each on 8 vCPUs (AMD EPYC).", "RPBE relaxation of whole layers from a shifted start, with no symmetry, in the DFT code, 4 runs (9 to 11 atoms): 24 to 67 s each on 8 vCPUs (AMD EPYC).", "r²SCAN+rVV10 single point of a clean slab, with the search for lower states, in the DFT code (8 atoms): 26 s on 16 vCPUs (AMD EPYC).", "r²SCAN+rVV10 states of a free atom in the DFT code (1 atoms): 34 s on 8 vCPUs (AMD EPYC).", "PBEsol single point of a clean slab, with the search for lower states, in the DFT code (8 atoms): 18 s on 16 vCPUs (AMD EPYC).", "PBEsol states of a free atom in the DFT code (1 atoms): 11 s on 8 vCPUs (AMD EPYC).", "rev-vdW-DF2 single point of a clean slab, with the search for lower states, in the DFT code (8 atoms): 20 s on 16 vCPUs (AMD EPYC).", "rev-vdW-DF2 states of a free atom in the DFT code (1 atoms): 17 s on 8 vCPUs (AMD EPYC).", "RPBE single point of a clean slab, with the search for lower states, in the DFT code (8 atoms): 19 s on 16 vCPUs (AMD EPYC).", "RPBE states of a free atom in the DFT code (1 atoms): 10 s on 8 vCPUs (AMD EPYC)."]}